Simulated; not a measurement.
{"formula": "La2Ir4AlSn3", "space_group": "P-4m2", "property": "Bader charges", "method": {"name": "r²SCAN, with Bader's analysis of the density", "program": "our DFT code", "known_error": "In our tests on over 100 crystals, our DFT code's and VASP's mean charges of an element differed by 0.01 e in the median, and by about 0.3 e at most, in perchlorates, where our DFT code's match a calculation with all the electrons."}, "notes": ["Sites are numbered by element in the order of the structure's list, and are given only where an element's atoms differ by 0.05 e or more.", "A Bader charge is not an oxidation state: in a salt it's usually smaller, and in an alloy it also counts how the atoms share the space.", "Our own script averages the atoms' charges, and gives any maximum of the density on a bond between two like atoms of a non-metal or metalloid to those atoms.", "Electrons between the atoms, as in an electride, count as an atom's unless the density has a maximum there.", "The values leave out spin–orbit coupling."], "structure": {"cell": {"a": 4.41, "c": 10.919}, "sites": [["La", "2g", 0, 0.5, 0.2531], ["Ir", "1a", 0, 0, 0], ["Ir", "1b", 0.5, 0.5, 0], ["Ir", "2g", 0, 0.5, 0.6285], ["Al", "1c", 0.5, 0.5, 0.5], ["Sn", "1d", 0, 0, 0.5], ["Sn", "2g", 0, 0.5, 0.8683]], "relaxed_in": "r²SCAN", "starting_structure": "a guess, made by putting other elements into a known structure and scaling its cell"}, "values": {"mean_charges_e": {"La": 1.64, "Ir": -1.61, "Al": 1.73, "Sn": 0.47}, "charges_of_unlike_sites_e": {"Ir1": -1.02, "Ir2": -1.03, "Ir3": -2.19}, "mean_basin_volumes_Å3": {"La": 21.7, "Ir": 26.3, "Al": 8.2, "Sn": 18.6}}, "ground_state": {"method": "r²SCAN", "program": "our DFT code", "energy_above_hull_meV_per_atom": 89, "magnetic_order": "none"}, "run_times": {"this_property": ["Our DFT code, r²SCAN single point with Bader charges (10 atoms, 384 k-points): 46 s on 4 vCPUs (AMD EPYC)."]}}